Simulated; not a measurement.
{"property": "ideal shear strength", "host": "InAs", "host_structure": "zinc-blende", "load": "shear on (0 0 1) along [1 0 0]", "series": ["Ideal strengths of zinc-blende InAs", "The ideal strength of zinc-blende crystals in shear on (0 0 1) along [1 0 0]"], "definition": "The crystal's (0 0 1) planes, whose normal is z, are sheared evenly towards [1 0 0], which is x, with its atoms and the other five stresses relaxed. The ideal strength is the first peak of the true stress against the engineering strain, along a path that keeps the cell's periodicity and the symmetry that the load leaves. It is an upper bound for a crystal with no defects, and real ones usually fail far below it.", "method": "r²SCAN, PBEsol and RPBE each relaxed the crystal and followed its own path, in VASP 6.6.1 (a patched build), in a cell of 2 atoms with 4,096 k-points and Gaussian smearing of 0.1 eV. All values are from plane waves to 600 eV and the PAW datasets In_d_GW and As_d. Stresses were corrected for the basis's Pulay stress. An optimiser of ours relaxed whatever the load's symmetry leaves free, until what was left should change the stress by about 1% or 0.02 GPa, though a point, even the peak, can be some 6% high where the crystal is about to give way. The highest point was then nudged, within that symmetry, and relaxed again more tightly. A fall of under 2% or 0.03 GPa isn't counted as a peak. The peak is the highest calculated point, so its strain can be off by half a step, and its stress can be about 2% low. HSE06 is a single point at r²SCAN's peak, on 125 k-points. Its stress is the slope of its energy along that path, with r²SCAN's change to the finer mesh added, so it only estimates its own peak. The runs had no spin, and at the highest stress a start from parallel moments found no lower state. r²SCAN's path was tested near its highest stress, and further back if it was unstable there. The test took the phonons by finite displacements (Phonopy), at the 8 wavevectors of a supercell of 16 atoms with 96 k-points, and long waves in every direction from the elastic constants under that stress. It misses instabilities at other wavevectors, and any that has healed by that strain. Wavevectors are in the conventional cell's reciprocal vectors. Gaps are those on the k-mesh. There is no spin–orbit coupling, zero-point motion or temperature.", "known_errors": "On the cases calculated so far, the main method missed its check against published measurements, most of them taken from abstracts or at second hand: a crystal's lowest limit in shear differed from the stress at an indenter's first pop-in by 38% (1.9 GPa) at the median of 22 crystals, and was the higher in 12, and the order was right in 83% of the pairs whose measurements differ by over 30%. In a sample of cases, a finer k-mesh with less smearing moved most peaks by under 1%, but several metals' by up to 7%. Where a curve pauses, the mesh can also decide whether that pause counts as the first peak, and so change the value severalfold. Single points in a second code, our DFT code, on the same structures gave most peak stresses within 2%, and all over 1 GPa within 6%. Where PBEsol's peak was estimated in the same way as HSE06's, as a test, it missed that functional's own by 1% at the median, but by over 10% in a few cases.", "peak_stress_GPa": {"r2SCAN": 8.93, "PBEsol": 7.17, "RPBE": 7.14, "HSE06": 8.95}, "agreement": "The methods span 1.81 GPa, or 22% of their mean size.", "strain_at_the_peak_percent": {"r2SCAN": 30.6, "PBEsol": 26.9, "RPBE": 29.8}, "how_the_path_ends": {"r2SCAN": "The stress falls steeply or the crystal gives way between the peak and a strain of 31.5%.", "PBEsol and RPBE": "The stress passes through a smooth peak."}, "earlier_instability": "In r²SCAN no tested phonon or long wave is clearly unstable at a strain of 28.0%, where the stress is 98% of its highest.", "peak_stress_over_modulus_under_this_load_r2SCAN": 0.232, "unstrained_crystal": {"space_group": "F-43m (216)", "conventional_cell_to_which_the_indices_refer": {"r2SCAN": {"a_ang": 6.11}, "PBEsol": {"a_ang": 6.086}, "RPBE": {"a_ang": 6.255}}, "modulus_under_this_load_from_the_elastic_constants_r2SCAN_GPa": 38, "the_same_from_a_parabola_through_the_path's_first_three_points_r2SCAN_GPa": 38, "structure_r2SCAN": {"cell_ang": [[0.0, 3.055, 3.055], [3.055, 0.0, 3.055], [3.055, 3.055, 0.0]], "atoms_ang": ["In 0.000 0.000 0.000", "As 1.528 1.528 1.528"]}}, "path_r2SCAN": {"columns": ["strain_percent", "stress_GPa", "energy_meV_per_atom", "volume_change_percent", "strain_along_z_percent", "the_In–As_bond_that_stretches_most_ang", "gap_eV"], "rows": ["0.0 | 0.0 | 0.0 | 0.0 | 0.0 | 2.646 | 0.0", "1.4 | 0.53 | 0.7 | 0.0 | 0.0 | 2.65 | 0.0", "3.5 | 1.35 | 4.1 | 0.0 | 0.1 | 2.657 | 0.0", "7.0 | 2.68 | 16.7 | 0.0 | 0.5 | 2.67 | 0.0", "10.5 | 3.99 | 37.5 | -0.1 | 1.1 | 2.685 | 0.0", "14.0 | 5.24 | 66.2 | -0.1 | 1.9 | 2.702 | 0.0", "17.5 | 6.4 | 103.0 | -0.1 | 2.9 | 2.719 | 0.0", "21.0 | 7.46 | 147.2 | -0.2 | 4.0 | 2.738 | 0.0", "24.5 | 8.26 | 198.3 | -0.4 | 5.2 | 2.755 | 0.0", "28.0 | 8.76 | 255.8 | -0.9 | 6.3 | 2.768 | 0.0", "29.8 | 8.88 | 286.7 | -1.3 | 6.9 | 2.772 | 0.0", "30.6 | 8.93 | 313.5 | -1.6 | 7.9 | 2.775 | 0.0", "31.5 | 2.59 | 382.5 | -9.7 | 11.5 | 2.714 | 0.0"]}, "tests_of_stability_r2SCAN": {"columns": ["strain_percent", "lowest_phonon", "stiffness_of_the_softest_long_wave_GPa"], "rows": ["28.0 | 0.76 THz at q = (0.5, 0.5, -0.5) | 3.0"]}, "path_PBEsol_strain_percent_and_stress_GPa": "0.0 0.0; 1.4 0.5; 3.5 1.25; 7.0 2.49; 10.5 3.7; 14.0 4.82; 17.5 5.82; 21.0 6.6; 24.5 7.06; 26.9 7.17; 28.0 7.15; 28.9 7.09; 29.8 6.83; 31.5 6.48", "path_RPBE_strain_percent_and_stress_GPa": "0.0 0.0; 1.4 0.45; 3.5 1.12; 7.0 2.23; 10.5 3.31; 14.0 4.33; 17.5 5.24; 21.0 6.02; 24.5 6.64; 28.0 7.13; 29.8 7.14; 30.6 7.06; 31.5 6.78", "at_the_highest_stress_r2SCAN": {"space_group": "C2 (5)", "stresses_xx_yy_zz_yz_xz_xy_GPa_tension_positive": [-0.01, -0.01, -0.01, 0.0, 8.93, 0.0], "bonds_in_the_cell_with_their_lengths_unstrained_and_here_ang": ["2 In–As: 2.65 to 2.78", "2 In–As: 2.65 to 2.63"], "structure": {"cell_ang": [[0.936, 3.102, 3.297], [3.678, 0.0, 3.297], [2.742, 3.102, 0.0]], "atoms_ang": ["In 0.000 0.143 0.000", "As 1.839 1.408 1.648"]}}, "gaps_there_on_HSE06's_mesh_eV": {"HSE06": 0.0, "r2SCAN": 0.0}, "run_times": ["r²SCAN relaxation of the crystal, in VASP (2 atoms): 173 s on 16 vCPUs (AMD EPYC).", "r²SCAN relaxations along the path, in VASP, 4 runs (2 atoms): 1,132 to 3,642 s each on 16 vCPUs (AMD EPYC, Intel Xeon).", "r²SCAN single point at the peak, and a trial of moments, in VASP (2 atoms): 909 s on 16 vCPUs (Intel Xeon).", "HSE06 single point at the peak, in VASP (2 atoms): 893 s on 32 vCPUs (Intel Xeon).", "r²SCAN single point at the peak, in VASP (2 atoms): 25 s on 16 vCPUs (AMD EPYC).", "r²SCAN phonons and stiffness of the unstrained crystal, in VASP (32 atoms): 4,674 s on 32 vCPUs (AMD EPYC).", "r²SCAN phonons and stiffness of the strained crystal, in VASP (16 atoms): 6,679 s on 32 vCPUs (AMD EPYC).", "PBEsol relaxation of the crystal, in VASP (2 atoms): 38 s on 16 vCPUs (AMD EPYC).", "PBEsol relaxations along the path, in VASP, 2 runs (2 atoms): 801 to 1,314 s each on 16 vCPUs (AMD EPYC, Intel Xeon).", "RPBE relaxation of the crystal, in VASP (2 atoms): 62 s on 16 vCPUs (AMD EPYC).", "RPBE relaxations along the path, in VASP, 2 runs (2 atoms): 1,294 to 1,435 s each on 16 vCPUs (AMD EPYC)."]}